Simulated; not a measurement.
{"formula": "BaSr4Cu2N4", "space_group": "P4/ncc", "property": "effective masses", "method": {"name": "r²SCAN without spin–orbit coupling or phonons, as the bare bands' conductivity masses, averaged over each edge's carriers at 300 K", "program": "The DFT code and BoltzTraP2 26.3.1", "known_error": "Our tests don't cover masses that fail their checks, or that are from a gap under 0.1 eV."}, "notes": ["Carrier masses, by BoltzTraP2 on the DFT code's bands in r²SCAN without spin–orbit coupling, whose gap is 0.07 eV. They are averaged over the carriers in all of a band edge's valleys at 300 K, with one relaxation time. Below, k is in the reciprocal axes of the conventional cell. The figures in these notes are only a guide, and aren't given as values."], "caution": "Some of these results are doubtful; see the notes after them.", "values": {"electron_mass_mₑ": null, "hole_mass_mₑ": null}, "structure": {"origin_choice": 2, "cell": {"a": 8.734, "c": 12.632}, "sites": [["Ba", "4c", 0.25, 0.25, 0.1549], ["Sr", "16g", 0.0798, 0.6318, 0.0931], ["Cu", "8f", 0.0939, 0.9061, 0.25], ["N", "16g", 0.059, 0.6342, 0.8916]], "relaxed_in": "r²SCAN", "starting_structure": "a guess, made by putting other elements into another crystal's structure, and relaxing or resizing it with learned potentials"}, "ground_state": {"method": "r²SCAN", "program": "dft", "energy_above_hull_meV_per_atom": 7, "magnetic_order": "none"}, "notes_on_the_results": {"notes": ["Electrons, whose edge lies at Γ: 0.60 mₑ in the ab plane and 0.68 along c, with a harmonic mean of 0.62. Their density-of-states mass, with all bands and valleys, is 0.59 mₑ. At the edge's own wavevector, the next band lies 0.44 eV higher. Among the states within 0.1 eV of the edge, that vertical distance falls to about 0.34 eV.", "Holes, whose edge lies at a point near k = (0.4, 0, 0): 4.20 mₑ in the ab plane and 5.31 along c, with a harmonic mean of 4.51. Their density-of-states mass, with all bands and valleys, is 8.36 mₑ. At the edge's own wavevector, the next band lies 0.05 eV lower. Among the states within 0.1 eV of the edge, that vertical distance falls to zero.", "With a gap under 0.1 eV the masses are unsure, since a slight error in the levels could close it, or change a light mass greatly.", "The remaining notes are on the crystal's structure and ground state.", "In r²SCAN, a gap as narrow as this crystal's is often half the real one, or less."]}, "run_times": {"this_property": ["r²SCAN single point with band energies, 7 runs (44 atoms, 64 k-points): from 23 s (bands at 1 k-point) to 3.1 min (bands at 320 k-points) on 16 vCPUs (AMD EPYC), summing to 11 min.", "BoltzTraP2, band interpolation and Boltzmann transport (44 atoms, 16 bands, 302 irreducible k-points): 6 s on 4 vCPUs (AMD EPYC).", "Together these used 2.9 vCPU-hours."]}}